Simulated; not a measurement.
{"material": "amorphous Si₉₄Ti₆ oxynitride with 28% N", "family": "silicate, aluminate and oxynitride glasses", "design": {"Al": 0, "Mg": 0, "Sr": 0, "La": 0, "Y": 0, "Sc": 0, "Ta": 0, "Ti": 6, "nitrogen": 28}, "nominal_atomic_percent": {"Si": 34.13, "Ti": 2.18, "O": 45.86, "N": 17.83}, "method": "One small cell of this glass, which a learned potential quenched from the melt. r²SCAN in the DFT code relaxed the atoms without spin, in a cell whose volume the potential had set, and HSE06 was run on the result. A gap lies between a cell's highest filled and lowest empty levels at Γ, so tail and defect states count. The formation energy is from the elements' crystals and O₂ and N₂ molecules, with no correction. The quench is many orders of magnitude faster than any real melt's, and the glass has no hydrogen or pores, so a deposited film may be denser or lighter. This composition may crystallise, unmix or lose nitrogen when it is really melted.", "check_against_measurements": "None of these values has been checked against measurements.", "atoms_in_the_cell": {"N": 14, "O": 35, "Si": 26, "Ti": 2}, "shows_crystalline_order": false, "formation_energy_ev_per_atom": -2.314, "r2scan_gap_ev": 1.36, "hse06_gap_ev": 2.406, "relaxation": {"converged": true, "steps": 17, "energy_change_ev": -0.18, "largest_force_left_ev_per_angstrom": 0.047}, "structure_from_the_learned_potential": {"cubic_cell_side_angstrom": 10.081, "positions_angstrom": {"N": [[1.644, 7.862, 7.312], [5.058, 4.908, 3.552], [5.849, 10.04, 4.666], [0.396, 5.99, 1.61], [5.88, 7.209, 3.791], [1.067, 2.75, 9.672], [3.701, 6.829, 5.605], [0.303, 8.684, 2.115], [4.561, 1.988, 2.878], [0.877, 7.893, 4.756], [9.921, 0.51, 3.705], [4.323, 8.923, 7.104], [2.712, 4.127, 1.895], [3.086, 3.41, 4.815]], "O": [[7.861, 5.246, 2.745], [4.415, 6.274, 8.23], [5.534, 7.936, 0.405], [8.26, 8.443, 4.173], [1.971, 0.509, 7.951], [7.474, 5.412, 5.215], [4.162, 1.325, 6.439], [9.482, 3.37, 1.811], [6.621, 0.499, 7.194], [5.869, 4.278, 9.466], [2.819, 6.367, 3.318], [9.581, 1.5, 7.954], [9.098, 9.07, 7.62], [8.188, 2.741, 9.65], [0.17, 7.675, 9.491], [3.97, 9.506, 1.687], [3.53, 1.895, 0.447], [6.398, 7.045, 6.852], [8.185, 7.606, 0.988], [8.355, 5.123, 0.193], [9.681, 0.98, 0.989], [3.24, 4.257, 9.344], [7.39, 9.783, 9.783], [6.735, 9.384, 2.264], [7.642, 4.694, 7.725], [1.993, 0.965, 2.223], [3.16, 8.878, 9.434], [5.726, 2.703, 5.111], [0.225, 3.332, 4.649], [3.042, 6.906, 0.936], [7.445, 1.987, 3.448], [1.433, 5.404, 5.855], [1.526, 2.937, 6.925], [9.12, 6.635, 7.141], [4.59, 3.881, 7.15]], "Si": [[3.929, 8.251, 0.604], [1.548, 3.819, 5.538], [5.257, 0.101, 6.352], [3.862, 3.627, 3.233], [9.635, 2.473, 0.357], [6.661, 5.621, 3.796], [6.958, 8.672, 0.81], [7.486, 4.206, 9.259], [9.882, 8.736, 3.883], [2.728, 9.118, 7.894], [5.918, 1.577, 3.935], [1.871, 7.019, 5.751], [4.294, 6.425, 4.058], [6.681, 8.757, 3.784], [4.325, 2.862, 5.93], [7.677, 5.995, 6.726], [4.742, 7.236, 6.937], [10.069, 7.783, 7.858], [1.08, 1.885, 8.079], [9.843, 7.547, 0.976], [3.584, 1.003, 1.822], [9.054, 5.006, 1.667], [4.558, 4.685, 8.55], [0.538, 0.262, 2.135], [2.598, 3.248, 0.345], [2.188, 5.847, 1.895]], "Ti": [[8.117, 0.352, 8.217], [9.247, 2.219, 3.639]]}}, "structure_relaxed_by_dft": {"cubic_cell_side_angstrom": 10.081, "positions_angstrom": {"N": [[1.641, 7.849, 7.322], [5.076, 4.894, 3.572], [5.848, 10.048, 4.697], [0.408, 5.995, 1.584], [5.886, 7.206, 3.779], [1.169, 2.752, 9.694], [3.692, 6.805, 5.603], [0.307, 8.695, 2.113], [4.558, 1.978, 2.909], [0.836, 7.862, 4.767], [9.93, 0.521, 3.686], [4.324, 8.921, 7.109], [2.739, 4.142, 1.91], [3.084, 3.403, 4.845]], "O": [[7.873, 5.197, 2.694], [4.411, 6.305, 8.217], [5.514, 7.895, 0.439], [8.258, 8.475, 4.164], [1.985, 0.49, 7.923], [7.523, 5.442, 5.174], [4.177, 1.345, 6.491], [9.496, 3.351, 1.665], [6.624, 0.471, 7.234], [5.86, 4.37, 9.483], [2.833, 6.365, 3.316], [9.65, 1.471, 8.483], [9.154, 9.165, 7.539], [8.076, 2.789, 9.631], [0.082, 7.761, 9.493], [3.97, 9.509, 1.693], [3.606, 1.927, 0.459], [6.386, 7.06, 6.796], [8.18, 7.564, 1.091], [8.386, 5.177, 0.127], [9.643, 0.995, 1.009], [3.249, 4.285, 9.357], [7.41, 9.639, 9.783], [6.709, 9.384, 2.274], [7.606, 4.726, 7.689], [1.994, 0.977, 2.154], [3.148, 8.9, 9.451], [5.73, 2.711, 5.133], [0.234, 3.311, 4.548], [3.02, 6.914, 0.938], [7.454, 1.969, 3.481], [1.405, 5.369, 5.854], [1.383, 2.869, 6.893], [9.084, 6.699, 7.155], [4.594, 3.903, 7.162]], "Si": [[3.915, 8.25, 0.617], [1.501, 3.782, 5.509], [5.25, 0.107, 6.38], [3.874, 3.624, 3.259], [9.624, 2.368, 0.109], [6.689, 5.615, 3.762], [6.938, 8.598, 0.87], [7.462, 4.266, 9.236], [9.885, 8.741, 3.889], [2.736, 9.095, 7.897], [5.926, 1.583, 3.961], [1.85, 6.991, 5.742], [4.306, 6.41, 4.06], [6.676, 8.765, 3.803], [4.332, 2.876, 5.952], [7.672, 6.022, 6.687], [4.742, 7.239, 6.91], [10.062, 7.82, 7.852], [1.156, 1.872, 8.15], [9.836, 7.553, 0.989], [3.6, 1.005, 1.816], [9.07, 4.968, 1.599], [4.556, 4.726, 8.553], [0.542, 0.269, 2.104], [2.654, 3.265, 0.375], [2.193, 5.851, 1.904]], "Ti": [[8.083, 0.275, 8.28], [9.268, 2.216, 3.47]]}}, "run_times": ["a learned potential's quench at 7 K/ps in LAMMPS, 4 melts to a run, 4 runs (397 to 402 atoms): 3,473 to 4,824 s each on 4 vCPUs (AMD EPYC, Intel Xeon).", "a learned potential's quench of 6 small cells in LAMMPS (80 atoms): 274 s on 4 vCPUs (AMD EPYC).", "r²SCAN relaxation, 6 runs (77 to 80 atoms): 13 to 149 s each on 16 vCPUs (AMD EPYC, Intel Xeon).", "r²SCAN single point, 6 runs (77 to 80 atoms): 5 to 17 s each on 16 vCPUs (AMD EPYC, Intel Xeon).", "HSE06 single point, 6 runs (77 to 80 atoms): 14 to 26 s each on 16 vCPUs (AMD EPYC, Intel Xeon)."]}